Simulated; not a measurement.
{"reaction": "InCl3 + Si2Cl6 → In(SiCl3)Cl2 + SiCl4", "what": "Silylation in the gas: Cl on In changes places with SiCl3 on the Si of Si2Cl6.", "about": "One reaction of two uncharged molecules in the gas. The first is a precursor for atomic layer or chemical vapour deposition, a fragment of one or the product of its earlier exchanges, and the other a co-reactant, etchant, by-product or radical that it may meet. Such reactions run where doses overlap, and are only analogues of those on a surface. The reaction was listed by rule, so the same pair may react faster in another way, and its molecules may never have been made. Each is taken as a monomer, though some, such as BH3 and many of Al's, dimerise. Formulas show which atoms are joined, and no multiple bonds.", "method": {"program": "PySCF 2.15.1, in Gaussian basis sets with density fitting. Elements beyond Kr have scalar-relativistic core potentials, and lighter ones no relativity.", "search": "The learned potential OrbMol-v2 searched each molecule's shapes, conformers and spins. It sought the path from random guesses with the bonds half made, and by drawing the free molecules together, and followed each saddle down on both sides. Isomers of one complex are taken to interconvert freely.", "structures": "The lowest few forms of each molecule and the lowest path's saddles were relaxed in ωB97X-D3(BJ), in def2-TZVP with def2-SVP on C and H. So were that path's intermediates, and the reactants' complex and the deepest one where the potential binds them by over 34 kJ/mol, in one whole spin. That functional also gave the harmonic vibrations (by finite differences), the dipoles, the Mayer bond orders and the Hirshfeld charges, whose free atoms are spherical, spin-restricted Hartree–Fock ones.", "energies": "Single points on those structures in def2-TZVPD, with no counterpoise correction. ωB97M-V is the main method, and each molecule has the spin that is lowest in it. Open shells are unrestricted, and so is a singlet saddle, pair's complex or molecule with a partly filled d shell, where ωB97X-D3(BJ) finds that lower. Those states were tested for stability only in that functional, from which the others start. The d⁰ molecules of Cr, Ru and Os were tested too, unless a doubt says otherwise, but are taken as open shells only where all four functionals prefer that by 8 kJ/mol or more, since exact exchange favours it. Other singlet molecules are restricted and untested. r²SCAN has no exact exchange, and usually puts barriers too low. Spin–orbit coupling is left out, but for the levels of free O, OH and halogen atoms, which are from separate first-order PBE0 runs in our DFT code.", "CCSD(T)": "On restricted Hartree–Fock orbitals with a frozen core, in def2-TZVPP, plus MP2's change on going to def2-QZVPP. It isn't extrapolated to a complete basis. Transition metals' outer s and p shells, and the d shells of Ga to Br and In to I, are correlated in these valence bases with no counterpoise correction, which overbinds their saddles and complexes (by up to 26 kJ/mol, or 39%, in a few tests in MP2).", "thermal_terms": "Ideal gases at 1 bar, of rigid rotors with unscaled harmonic vibrations, each in one conformer. The entropy of modes under about 100 cm⁻¹ is damped by Grimme's formula. All the methods share these terms.", "rates": "Transition-state theory from the free reactants over each saddle, with Eckart's tunnelling. That is in series with their meeting, as hard spheres 5 Å across, and with the products' parting, by detailed balance with such a meeting (or for a single product, with its falling apart at kT/h). They're forward rates, in the limit of high pressure, with any complex in a steady state. An error of 10 kJ/mol changes one eightfold at 300 °C. The shared entropies' error can be tenfold too, and isn't in the spread."}, "known_errors": ["Against measurements on small molecules, ωB97M-V missed three of our five marks. Its reaction enthalpies are off by 7 kJ/mol on average (8%) in 27 cases with no transition metal, which passed, and by 20 (24%) in 14 with one, which missed. Its 16 rates of abstraction are off threefold on average, which passed. Its 12 other rates are off twentyfold, and their changes between like cases by 106%, which missed. The worst are its only two of transition metals: Ti(NMe2)4 with NH3 is ten million times too slow, for no known reason, and Fe(CO)4 with H2, which changes spin, 20,000 times too fast. Its 20 activation energies are off by 7 kJ/mol (42%), which missed. In that order CCSD(T), which lacks that Ti case, is off by 6%, 16%, elevenfold, eightfold and 21%. Four more cases have no calculated rate. Nearly all the rates are of silanes and germanes, and none is of Mo, W, Ru, Rh or Ir, nor of an exchange between centres, a silylation, an addition to an oxo or a transfer of O.", "In 47 random cases with a rate, most of them small, a separate search from other random starts gave one over ten times higher in 1 (2%), by 300,000 times, and over ten times lower in 2.", "DFT refines only the potential's lowest saddle for a stage, unless that fails. "], "molecules": {"InCl3": {"spin": "singlet", "reacting_bonds": ["In–Cl 2.28 Å, order 1.06"], "charges_e": ["In +0.67"], "dipole_D": 0.01, "symmetry_number": 6}, "Si2Cl6": {"spin": "singlet", "reacting_bonds": ["Si–Si 2.31 Å, order 0.90"], "charges_e": ["Si +0.24"], "dipole_D": 0.0, "symmetry_number": 6}, "In(SiCl3)Cl2": {"spin": "singlet", "reacting_bonds": ["In–Si 2.52 Å, order 0.89"], "charges_e": ["In +0.52"], "dipole_D": 2.19, "symmetry_number": 2}, "SiCl4": {"spin": "singlet", "reacting_bonds": ["Si–Cl 2.02 Å, order 1.25"], "charges_e": ["Si +0.34"], "dipole_D": 0.01, "symmetry_number": 12}}, "reaction_enthalpy_at_298_K_kJ_mol": {"ωB97M-V": -25.9, "PW6B95-D3(BJ)": -22.5, "PBE0-D3(BJ)": -19.7, "r²SCAN-D4": -22.3, "CCSD(T)": -20.9, "range": "6.2 kJ/mol, 28% of their mean size", "signs": "agree"}, "of_which_zero_point_kJ_mol": 0.5, "reaction_entropy_at_298_K_J_mol_K": 7.2, "ωB97M-V_reaction_free_energy_at_1_bar_kJ_mol": {"100 °C": -28.7, "200 °C": -29.7, "300 °C": -30.7, "400 °C": -31.7}, "paths": [{"whole_spin": "singlet", "tries": 192, "path": "The lowest found. A lower one may exist.", "stages": [{"saddle_between": "the reactants' complex and the products' complex, by descents in DFT", "imaginary_mode_cm-1": "135i", "enthalpy_over_the_free_reactants_at_298_K_kJ_mol": {"ωB97M-V": 131.8, "PW6B95-D3(BJ)": 122.7, "PBE0-D3(BJ)": 127.1, "r²SCAN-D4": 131.6, "range": "9.1 kJ/mol, 7% of their mean size", "signs": "agree"}, "of_which_zero_point_kJ_mol": 1.4, "entropy_at_298_K_J_mol_K": -183.5, "parting": ["In–Cl 2.57 Å, order 0.39", "Si–Si 2.65 Å, order 0.56"], "forming": ["In–Si 2.85 Å, order 0.27", "Si–Cl 2.14 Å, order 0.93"], "other_bonds_between_the_two": ["In–Cl 2.54 Å, order 0.42"], "charge_on_the_first_reactants_atoms_e": 0.04, "structure_Å": "In 0.00 0.00 0.00; Cl 0.65 -0.21 2.47; Cl 1.26 1.85 -0.50; Cl -2.28 -0.13 0.16; Cl 1.95 -4.19 -0.72; Si 1.76 -2.23 -0.22; Cl 3.54 -1.30 -0.57; Cl 0.55 -1.54 -1.94; Si 0.79 -2.33 2.25; Cl -0.78 -3.26 1.33; Cl 2.71 -3.05 2.38; Cl 0.23 -2.71 4.21"}], "lowest_complexes_found": [{"what": "the products' complex", "enthalpy_over_the_free_reactants_at_298_K_kJ_mol": {"ωB97M-V": -57.2, "PW6B95-D3(BJ)": -53.8, "PBE0-D3(BJ)": -48.7, "r²SCAN-D4": -48.7, "range": "8.5 kJ/mol, 16% of their mean size", "signs": "agree"}, "entropy_at_298_K_J_mol_K": -156.6, "parting": ["In–Cl 2.82 Å, order 0.23", "Si–Si 4.70 Å, order 0.00"], "forming": ["In–Si 2.52 Å, order 0.89", "Si–Cl 2.06 Å, order 1.08"], "charge_on_the_first_reactants_atoms_e": -0.15}, {"what": "the reactants' complex", "enthalpy_over_the_free_reactants_at_298_K_kJ_mol": {"ωB97M-V": -29.8, "PW6B95-D3(BJ)": -30.0, "PBE0-D3(BJ)": -27.2, "r²SCAN-D4": -25.1, "range": "4.9 kJ/mol, 17% of their mean size", "signs": "agree"}, "entropy_at_298_K_J_mol_K": -156.5, "parting": ["In–Cl 2.31 Å, order 0.95", "Si–Si 2.34 Å, order 0.89"], "forming": ["In–Si 3.83 Å, order 0.00", "Si–Cl 3.65 Å, order 0.03"], "other_bonds_between_the_two": ["In–Cl 2.71 Å, order 0.28"], "charge_on_the_first_reactants_atoms_e": -0.2}]}], "rates": {"°C": [100, 200, 300, 400], "log10_rate_constant_cm3_per_molecule_and_s": {"ωB97M-V": [-34.5, -30.5, -27.9, -26.0], "PW6B95-D3(BJ)": [-33.2, -29.5, -27.0, -25.3], "PBE0-D3(BJ)": [-33.9, -30.0, -27.4, -25.6], "r²SCAN-D4": [-34.5, -30.5, -27.8, -26.0], "range": [1.3, 1.0, 0.9, 0.7]}, "ωB97M-V_log10_chance_per_collision": [-24.8, -20.9, -18.3, -16.4], "ωB97M-V_limited_at_300_°C_by": "a saddle", "ωB97M-V_tunnelling_factor_at_the_highest_saddle": [1.0, 1.0, 1.0, 1.0]}, "run_times": ["search over shapes, conformers and spins, with the learned potential OrbMol-v2, 4 runs (4 to 8 atoms): 10 to 23 s each on 4 vCPUs (AMD EPYC, Intel Xeon).", "ωB97X-D3(BJ) relaxations and vibrations, and single points in four functionals, in PySCF, 4 runs (4 to 8 atoms): 74 to 597 s each on 8 vCPUs (AMD EPYC, Intel Xeon).", "search for a reaction's path, with the learned potential OrbMol-v2, 2 runs (12 atoms): 218 to 476 s each on 16 vCPUs (AMD EPYC).", "ωB97X-D3(BJ) saddle search and vibrations, and single points in four functionals, in PySCF (12 atoms): 5,767 s on 32 vCPUs (Intel Xeon).", "ωB97X-D3(BJ) relaxation of a complex, its vibrations, and single points in four functionals, in PySCF, 2 runs (12 atoms): 2,275 to 2,358 s each on 32 vCPUs (AMD EPYC, Intel Xeon).", "CCSD(T) in a triple-zeta basis, and MP2 in that and a quadruple-zeta one, in PySCF, 2 runs (4 to 5 atoms): 120 to 164 s each on 8 vCPUs (AMD EPYC).", "CCSD(T) in a triple-zeta basis, and MP2 in that and a quadruple-zeta one, in PySCF, 2 runs (7 to 8 atoms): 1,056 to 1,452 s each on 16 vCPUs (AMD EPYC, Intel Xeon)."]}